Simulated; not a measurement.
{"material": "Im-3m W(111) on Pnma Sn₂S₃(001)", "family": "metals on semiconductors and insulators", "design": {"substrate": "Sn2S3", "film": "W", "fit": 1}, "method": "One abrupt interface between two stoichiometric slabs in vacuum, at 0 K, with the film strained to the substrate. Indices are on the axes of each space group's standard setting. Each crystal was relaxed beforehand in r²SCAN+rVV10 in VASP. The learned potential PET-MAD ranked its faces and endings, and with D3 chose the arrangement, and but for magnetic metals and some other magnets set the film's thinning and inner displacements and each slab's far face, which DFT holds as they are. r²SCAN+rVV10 in our DFT code (PAW, 480 eV, dipole correction) relaxed up to 6 Å on each side of the interface, and the same atoms of each slab alone, for up to three pairs of endings. The values are those of the pair with the highest work of separation less the cost of its two cuts, which is the potential's less what the bare slabs gain in DFT. Band edges are those of the unstrained bulk crystals in HSE06, plus any spin–orbit shift from r²SCAN in VASP, lined up by the atoms' potentials in each slab's middle, and followed to the interface along any field there.", "check_against_measurements": {"summary": "The barriers were compared with published measurements on 249 pairs, whatever face was measured and with a pair's two barriers related by its measured gap, and were 0.45 eV off for electrons and 0.53 for holes (root mean square), with the largest misses on wide gaps. Their differences between two substrates under one metal beat predicting none, though for electrons only narrowly without the gaps of over 5 eV, but those between two metals on one substrate didn't: they were 0.44 eV off against 0.38, though 70% of those measured at 0.2 eV or more had the right sign. The works were compared with those of 62 pairs, mostly from liquid drops on ceramics or glass and then raised by 28% (the median by which the solid metals' calculated surface energies exceed their liquids' measured surface tensions), and were 0.76 J/m² too high on average, most of all on nitrides, SiC and diamond, and their differences were worse than predicting none (1.04 against 0.54 J/m²). The dipole is unchecked. Where two metals' barriers were calculated to differ by 0.65 eV or more, the measured difference was typically a third of that, so a ranking of metals is the calculation's, and may not hold in real contacts. The 25 electron barriers that were calculated at 0.6 eV or less, with 1.5 eV or more for holes, were 0.5 eV too low on average. About a fifth of the library was added after this comparison: most of its magnets, ordered alloys and semimetals, every crystal of over 24 atoms, and those with Pr, Nd or a noble gas. Eleven electron barriers with those metals, seven of them Cr's, were then 0.77 eV off, or 0.43 without Cr on BN, which was 2.2 eV too low. Three more were stopped unfinished.", "properties": {"electron barrier": {"bar": "missed, with an error in a change of substrate of 0.63 eV, against a bar of 0.40 and 1.31 for predicting no change", "least_change_taken_as_resolved": "0.65 eV"}, "hole barrier": {"bar": "missed, with an error in a change of substrate of 0.80 eV, against a bar of 0.40 and 1.71 for predicting no change", "least_change_taken_as_resolved": "0.8 eV"}}, "failed": {"a barrier's change between two metals on one substrate": "an error of 0.44 eV, against a bar of 0.40 and 0.38 for predicting no change", "work of separation": "an error in a change of 1.04 J/m², against a bar of 0.45 and 0.54 for predicting no change"}}, "known_limit": "Against measurements of liquid metals on crystals with a gap, this method's works of separation did worse than predicting no change. They are those of ideal, clean faces, and can be many times the measured ones, above all on diamond, SiC and nitrides.", "warnings": ["Nothing tests how far the two crystals would react in time, or whether this interface could be grown. Other faces, endings or oxygen contents can give very different values."], "caution": "Some of these results are doubtful; see the notes after them.", "substrate": {"formula": "Sn2S3", "space_group": "Pnma", "lattice_lengths_A": [8.954, 3.755, 14.103], "face": "(001)", "cells_in_the_ending": 1, "outer_planes_before_relaxing": "S, Sn at 0.6 Å, S at 1.5 Å, Sn at 2.3 Å", "on_the_relaxed_bare_face": "each element's outermost atom lies at a depth of 0.0 Å for S and 0.7 Å for Sn", "hse06_gap_eV": 1.22, "r2scan_rvv10_gap_without_spin_orbit_coupling_eV": 0.81, "spin_orbit_coupling_included": true, "bare_ionisation_energy_eV": 5.61, "bare_electron_affinity_eV": 4.39}, "film": {"formula": "W", "space_group": "Im-3m", "lattice_lengths_A": [3.159, 3.159, 3.159], "face": "(111)", "cells_in_the_ending": 1, "outer_planes_before_relaxing": "W, W at 0.9 Å, W at 1.8 Å, W at 2.7 Å", "note": "The lattice lengths are the unstrained crystal's, and the bare levels the strained film's.", "bare_work_function_eV": 4.3}, "fit": "4 cells of W(111) on 2 of Sn₂S₃(001), with [1-21] along [010], in 67.3 Å² and 132 atoms; the film is strained by +0.2% and −2.9% in the plane and +1.3% along its normal", "values": {"electron_barrier_eV": 0.75, "hole_barrier_eV": 0.47, "work_of_separation_J_per_m2": 2.46, "shortest_distance_across_A": 2.23, "interface_dipole_eV": -0.84}, "standard_errors": {}, "definitions": {"electron_barrier_eV": "The substrate's conduction edge less the Fermi level.", "hole_barrier_eV": "The Fermi level less the substrate's valence edge.", "work_of_separation_J_per_m2": "The energy to part the interface into two relaxed slabs, with the film still strained.", "shortest_distance_across_A": "The shortest distance between an atom of the substrate and one of the film.", "interface_dipole_eV": "How far joining raises the film's levels against the substrate's, from where a common vacuum level puts them."}, "search": ["the learned potential PET-MAD, with D3's dispersion, relaxed 32 placings, and has a work of separation of 2.61 J/m² for this one", "Sn₂S₃ ends, before relaxing and in one cell of its face, in S, Sn at 0.6 Å, S at 1.5 Å, Sn at 2.3 Å"], "other_endings": [], "bonding": "shortest distance across 2.23 Å (W–S, the film's atom first); contacts within 1.17 times their covalent radii and 0.7 Å of both atoms' shortest: W–S 16.4 per nm² at 2.23–2.75 Å, W–Sn 3.0 per nm² at 2.87–2.95 Å", "structure": {"cell_A": [[7.51, 0.0, 0.0], [0.0, 8.954, 0.0], [0.0, 0.0, 53.76]], "symbols": "S Sn S Sn S S Sn S Sn S S Sn S Sn S S Sn S Sn S S Sn S Sn S S Sn S Sn S S Sn S Sn S S Sn S Sn S S Sn S Sn S S Sn S Sn S S Sn S Sn S S Sn S Sn S S Sn S Sn S S Sn S Sn S S Sn S Sn S S Sn S Sn S W W W W W W W W W W W W W W W W W W W W W W W W W W W W W W W W W W W W W W W W W W W W W W W W W W W W", "substrate_atoms": 80, "positions_from_the_learned_potential_A": [[2.81, 7.04, 7.17], [0.94, 8.74, 7.89], [0.93, 4.22, 8.64], [2.81, 5.85, 9.38], [2.81, 1.44, 10.16], [0.94, 7.45, 10.18], [0.94, 3.03, 10.91], [2.82, 4.66, 11.67], [2.82, 0.17, 12.55], [0.94, 1.92, 13.17], [0.94, 6.39, 14.24], [2.82, 4.65, 14.86], [2.82, 0.18, 15.73], [0.94, 7.49, 16.5], [0.94, 3.02, 17.18], [2.82, 5.93, 17.28], [2.82, 1.46, 17.96], [0.94, 8.78, 18.73], [0.94, 4.31, 19.6], [2.82, 2.56, 20.22], [2.82, 7.04, 21.29], [0.94, 8.78, 21.91], [0.94, 4.3, 22.78], [2.82, 5.94, 23.55], [2.82, 1.45, 24.23], [0.94, 7.5, 24.34], [0.94, 3.01, 25.01], [2.82, 4.65, 25.78], [2.82, 0.17, 26.65], [0.94, 1.92, 27.27], [0.94, 6.39, 28.34], [2.82, 4.65, 28.96], [2.81, 0.43, 29.61], [0.92, 7.8, 30.42], [0.92, 2.82, 31.49], [2.76, 5.9, 31.8], [2.89, 1.28, 32.17], [0.88, 8.4, 33.66], [0.87, 4.86, 33.09], [2.93, 2.92, 34.57], [6.57, 7.04, 7.17], [4.69, 8.74, 7.89], [4.69, 4.22, 8.64], [6.57, 5.85, 9.38], [6.57, 1.44, 10.16], [4.69, 7.45, 10.18], [4.69, 3.03, 10.91], [6.57, 4.66, 11.67], [6.57, 0.17, 12.55], [4.69, 1.92, 13.17], [4.69, 6.39, 14.24], [6.57, 4.65, 14.86], [6.57, 0.18, 15.73], [4.69, 7.49, 16.5], [4.69, 3.02, 17.18], [6.57, 5.93, 17.28], [6.57, 1.46, 17.96], [4.69, 8.78, 18.73], [4.69, 4.31, 19.6], [6.57, 2.56, 20.22], [6.57, 7.04, 21.29], [4.69, 8.78, 21.91], [4.69, 4.3, 22.78], [6.57, 5.94, 23.55], [6.57, 1.45, 24.23], [4.69, 7.5, 24.34], [4.69, 3.01, 25.01], [6.57, 4.65, 25.78], [6.57, 0.17, 26.65], [4.69, 1.92, 27.27], [4.69, 6.39, 28.34], [6.57, 4.65, 28.96], [6.57, 0.4, 29.55], [4.7, 7.85, 30.47], [4.73, 3.05, 31.49], [6.58, 5.91, 31.74], [6.53, 1.24, 32.22], [4.45, 8.36, 34.61], [4.65, 4.92, 33.19], [6.55, 2.51, 34.61], [4.67, 6.09, 46.59], [5.91, 8.33, 45.84], [7.16, 6.09, 45.03], [0.9, 3.86, 44.06], [5.9, 8.33, 43.13], [7.15, 6.09, 42.21], [4.65, 6.1, 41.28], [5.9, 8.33, 40.35], [7.16, 6.08, 39.44], [4.64, 6.09, 38.5], [5.93, 8.32, 37.61], [7.15, 6.07, 36.71], [4.72, 6.19, 35.81], [4.67, 1.62, 46.59], [5.91, 3.85, 45.84], [7.16, 1.62, 45.03], [0.9, 8.33, 44.06], [5.9, 3.86, 43.13], [7.15, 1.62, 42.21], [4.65, 1.62, 41.28], [5.9, 3.86, 40.34], [7.15, 1.62, 39.46], [4.65, 1.62, 38.5], [5.89, 3.87, 37.58], [7.17, 1.58, 36.74], [4.62, 1.59, 35.86], [0.92, 8.33, 46.59], [2.15, 1.62, 45.84], [3.41, 8.33, 45.03], [4.66, 6.09, 44.06], [2.15, 1.62, 43.13], [3.4, 8.33, 42.21], [0.9, 8.33, 41.28], [2.15, 1.62, 40.36], [3.4, 8.33, 39.46], [0.89, 8.32, 38.57], [2.14, 1.6, 37.6], [3.35, 8.33, 36.74], [0.85, 8.32, 35.84], [0.92, 3.86, 46.59], [2.15, 6.09, 45.84], [3.41, 3.85, 45.03], [4.66, 1.62, 44.06], [2.15, 6.09, 43.13], [3.4, 3.86, 42.21], [0.9, 3.86, 41.28], [2.15, 6.09, 40.36], [3.39, 3.86, 39.44], [0.9, 3.85, 38.49], [2.15, 6.09, 37.55], [3.41, 3.89, 36.71], [0.86, 3.82, 35.76]], "relaxed_positions_A": [[2.81, 7.04, 7.17], [0.94, 8.74, 7.89], [0.93, 4.22, 8.64], [2.81, 5.85, 9.38], [2.81, 1.44, 10.16], [0.94, 7.45, 10.18], [0.94, 3.03, 10.91], [2.82, 4.66, 11.67], [2.82, 0.17, 12.55], [0.94, 1.92, 13.17], [0.94, 6.39, 14.24], [2.82, 4.65, 14.86], [2.82, 0.18, 15.73], [0.94, 7.49, 16.5], [0.94, 3.02, 17.18], [2.82, 5.93, 17.28], [2.82, 1.46, 17.96], [0.94, 8.78, 18.73], [0.94, 4.31, 19.6], [2.82, 2.56, 20.22], [2.82, 7.04, 21.29], [0.94, 8.78, 21.91], [0.94, 4.3, 22.78], [2.82, 5.94, 23.55], [2.82, 1.45, 24.23], [0.94, 7.5, 24.34], [0.94, 3.01, 25.01], [2.82, 4.65, 25.78], [2.82, 0.17, 26.65], [0.94, 1.92, 27.27], [0.94, 6.39, 28.34], [2.82, 4.65, 28.96], [2.76, 0.41, 29.66], [0.9, 7.77, 30.42], [0.95, 2.87, 31.49], [2.76, 5.89, 31.67], [2.94, 1.36, 32.2], [1.04, 8.4, 33.58], [0.85, 4.97, 33.06], [2.91, 3.11, 34.49], [6.57, 7.04, 7.17], [4.69, 8.74, 7.89], [4.69, 4.22, 8.64], [6.57, 5.85, 9.38], [6.57, 1.44, 10.16], [4.69, 7.45, 10.18], [4.69, 3.03, 10.91], [6.57, 4.66, 11.67], [6.57, 0.17, 12.55], [4.69, 1.92, 13.17], [4.69, 6.39, 14.24], [6.57, 4.65, 14.86], [6.57, 0.18, 15.73], [4.69, 7.49, 16.5], [4.69, 3.02, 17.18], [6.57, 5.93, 17.28], [6.57, 1.46, 17.96], [4.69, 8.78, 18.73], [4.69, 4.31, 19.6], [6.57, 2.56, 20.22], [6.57, 7.04, 21.29], [4.69, 8.78, 21.91], [4.69, 4.3, 22.78], [6.57, 5.94, 23.55], [6.57, 1.45, 24.23], [4.69, 7.5, 24.34], [4.69, 3.01, 25.01], [6.57, 4.65, 25.78], [6.57, 0.17, 26.65], [4.69, 1.92, 27.27], [4.69, 6.39, 28.34], [6.57, 4.65, 28.96], [6.6, 0.36, 29.54], [4.7, 7.85, 30.46], [4.78, 3.11, 31.41], [6.59, 5.92, 31.57], [6.54, 1.29, 32.23], [4.91, 8.48, 34.94], [4.62, 4.89, 33.22], [6.52, 2.67, 34.5], [4.58, 6.24, 46.54], [5.82, 8.48, 45.8], [7.07, 6.24, 44.98], [0.81, 4.0, 44.02], [5.82, 8.48, 43.09], [7.07, 6.24, 42.17], [4.56, 6.24, 41.24], [5.81, 8.48, 40.3], [7.07, 6.24, 39.38], [4.57, 6.25, 38.46], [5.84, 8.48, 37.53], [7.09, 6.2, 36.64], [4.59, 6.26, 35.83], [4.58, 1.77, 46.54], [5.82, 4.0, 45.8], [7.07, 1.76, 44.98], [0.81, 8.48, 44.02], [5.82, 4.01, 43.09], [7.07, 1.77, 42.17], [4.56, 1.77, 41.24], [5.82, 4.01, 40.3], [7.06, 1.77, 39.41], [4.58, 1.76, 38.45], [5.8, 4.01, 37.54], [7.11, 1.76, 36.66], [4.54, 1.8, 35.84], [0.83, 8.48, 46.54], [2.07, 1.77, 45.8], [3.32, 8.48, 44.98], [4.57, 6.24, 44.02], [2.06, 1.77, 43.09], [3.31, 8.48, 42.17], [0.81, 8.48, 41.24], [2.07, 1.77, 40.31], [3.31, 8.48, 39.4], [0.8, 8.49, 38.5], [2.04, 1.76, 37.57], [3.24, 8.51, 36.69], [0.84, 8.46, 35.79], [0.83, 4.01, 46.54], [2.07, 6.24, 45.8], [3.32, 4.0, 44.98], [4.57, 1.77, 44.02], [2.06, 6.24, 43.09], [3.31, 4.01, 42.17], [0.81, 4.01, 41.24], [2.06, 6.24, 40.31], [3.31, 4.01, 39.41], [0.82, 4.0, 38.45], [2.06, 6.25, 37.52], [3.33, 4.04, 36.69], [0.78, 3.98, 35.76]], "largest_force_eV_per_A": 0.065}, "notes_on_the_results": {"warnings": ["The joined cell has rearranged, moving an atom of S in Sn₂S₃ by 2.1 Å, and another search could end elsewhere.", "The crystals have begun to react or mix, and the values include that. These atoms have lost at least half of their shortest bonds to their own crystal, and are bonded to the other: 1 S of Sn₂S₃ (from Sn to W)."]}, "run_times": ["structure search with the learned potential PET-MAD and D3 (132 atoms): 216 s on 16 vCPUs (AMD EPYC).", "r²SCAN+rVV10 potentials and edges of a bulk crystal in our DFT code (20 atoms): 20 s on 16 vCPUs (AMD EPYC).", "HSE06 band edges of a bulk crystal in our DFT code (20 atoms): 7 s on 60 vCPUs (AMD EPYC).", "r²SCAN+rVV10 relaxation of a slab in our DFT code, 3 runs (52 to 132 atoms): 56 to 762 s each on 16 vCPUs (Intel Xeon).", "r²SCAN+rVV10 single point of a slab in our DFT code, 3 runs (52 to 132 atoms): 37 to 537 s each on 16 vCPUs (Intel Xeon)."]}